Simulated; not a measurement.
{"property": "nucleation of a metal on a surface: a small cluster, flat against heaped", "metal": "Ir", "atoms": 6, "substrate": "bare AlN(10-10)", "series": ["Ir clusters on bare AlN(10-10), by the number of atoms", "Clusters of 6 atoms on bare AlN(10-10), by the metal", "Clusters of 6 Ir atoms, by the substrate"], "slab": "The slab was cut from the bulk crystal, with 4 bilayers and a bare, relaxed back. The lowest 2 are held. Its cell has 96 atoms.", "method": "Plane-wave PAW DFT, with a dipole correction, a 2×2 k-mesh and 0.03 eV of Gaussian smearing, from which the energies are extrapolated to none. r²SCAN+rVV10 (cutoff 570 eV) chose the structures. PBEsol (510 eV) and rev-vdW-DF2 (510 eV) relaxed those again wherever they give a value, with no wider search. All are on r²SCAN+rVV10's lattice. HSE06+D3(BJ) (510 eV) gives single points on r²SCAN+rVV10's structures. In the DFT code each final energy had a search for lower electronic states with collinear spins, which doesn't try every magnetic order. There is no spin–orbit, zero-point or thermal term, and no vibrations were calculated. The free atom is in each method's lowest state, which needn't be the real atom's.", "search": "The learned potentials PET-MAD-S v1.6.0 and PET-OMat-S v1.0.0 (with D3) and a third one relaxed 490 random, grown and altered starts, and any that split or came within 4.3 Å of its periodic image was dropped. r²SCAN+rVV10 at 450 eV on a 1×1 k-mesh shifted off Γ began to relax 21 of their low structures, and went on with 5, of which 3 had the full settings. A potential also chose some of the relaxations' steps, but every structure here ends on DFT's own forces (at most 0.06 eV/Å, or 0.08 in the other relaxed methods).", "definitions": "A cluster is heaped if an atom sits on top of others, or stands over 1.2 Å above one and clearly further from the slab, so an upright one counts. Any other is called flat, and can be tilted, puckered or even three-dimensional. Either may be a saddle. One under which a bond of the slab has parted counts apart, as reacted. Reactions, alloying and defects weren't searched for. But for their difference, the energies are of the lower of flat and heaped, and a positive binding is a gain.", "known_errors": "This method missed our own marks against measurements. In r²SCAN+rVV10, dimers' binding on metals had a median error of 47% (0.09 eV; always guessing the measured median gives 34%), too strong in 6 of 14, with the right sign in 10 of 11 changes over 0.1 eV. Lone atoms' binding, nearly all on metals, had a median error of 26% (0.53 eV; always guessing the measured median gives 15%), too strong in 21 of 26, with the right sign in 48 of 62 changes over 0.1 eV. Whether the flat cluster of six is the lower gave the observed wetting in 50 of 59 pairs, and wrongly said 'wets' in 9 and 'does not wet' in 0, while guessing that metals alone are wetted gets 50. No nitride, silica or passivated face was among these. A search of twice the effort from another seed, on 25 random pairs of this sort, ended over 0.1 eV lower for 8 of 129 structures and as much higher for 1 (by at most 1.2 eV, or 11% of that one's binding against free atoms). It found 6 forms that the first hadn't, and missed 3. With a denser mesh (and a metal one layer thicker) or a wider sheet, the binding per atom of 12 clusters of four against free atoms moved by at most 0.09 eV (2%). Heaped less flat moved by at most 0.11 eV (10% of its mean size), but for one case whose new search missed the lowest heap, by 2.0 eV.", "doubts": ["Some of these results are doubtful; see the notes after them."], "note": "Its flat form's atoms differ in height by 1.0 Å, so that form isn't a level layer.", "energies_eV": {"heaped less flat, for the whole cluster (positive if flat is lower)": {"r²SCAN+rVV10": 0.77, "PBEsol": 0.78, "rev-vdW-DF2": 0.91, "HSE06+D3(BJ)": 0.52}, "binding per atom, against lone adatoms": {"r²SCAN+rVV10": 1.83, "PBEsol": 1.92, "rev-vdW-DF2": 1.89, "HSE06+D3(BJ)": 1.55}, "binding of the last atom, against a lone adatom": {"r²SCAN+rVV10": 2.81, "PBEsol": 2.96, "rev-vdW-DF2": 3.0}, "energy per atom over the bulk metal": {"r²SCAN+rVV10": 1.91, "PBEsol": 1.94, "rev-vdW-DF2": 1.78}, "binding per atom, against free atoms": {"r²SCAN+rVV10": 5.67, "PBEsol": 6.44, "rev-vdW-DF2": 5.93, "HSE06+D3(BJ)": 5.29}, "binding against two clusters, of 4 and 2 atoms": {"r²SCAN+rVV10": 2.78, "PBEsol": 3.31, "rev-vdW-DF2": 3.05, "HSE06+D3(BJ)": 2.09}, "binding against two clusters, of 3 and 3 atoms": {"r²SCAN+rVV10": 2.41, "PBEsol": 2.68, "rev-vdW-DF2": 2.48}}, "agreement_on_the_sign": {"heaped less flat, for the whole cluster (positive if flat is lower)": "all 4 methods agree", "binding per atom, against lone adatoms": "all 4 methods agree"}, "structures_in_r²SCAN+rVV10": {"surface_cell_ang": [[10.56, 0.0], [-4.69, 8.77]], "flat": {"shape": "three-dimensional", "raised_atoms": 0, "distances_between_neighbours_ang": [2.35, 2.36, 2.37, 2.44, 2.45, 2.49, 2.49], "each_atom's_nearest_in_the_slab_ang": ["Al 2.62", "Al 2.62", "N 2.05", "N 1.99", "N 1.99", "N 2.05"], "heights_over_the_clean_slab's_highest_atom_but_H_ang": [2.64, 2.64, 1.7, 1.65, 1.65, 1.7], "largest_move_of_a_slab_atom_but_H_ang": 0.42, "bader_charge_e": -1.56, "atoms'_Hirshfeld_moments_muB": [0.6, 0.6, 0.3, 0.0, 0.0, 0.3], "moment_of_the_cell_muB": 2.0, "highest_filled_and_lowest_empty_level_on_the_mesh_from_the_vacuum_eV": [-5.18, -4.71], "binding_within_the_cluster_lifted_off_and_frozen_eV": 22.34, "binding_of_that_frozen_cluster_to_the_slab_eV": 11.65, "distance_to_its_periodic_image_ang": 5.4, "atoms_from_its_middle_ang": ["Ir -1.04 -0.57 0.65", "Ir 1.05 0.55 0.65", "Ir 0.02 -2.56 -0.30", "Ir -2.11 1.45 -0.35", "Ir -0.04 2.56 -0.35", "Ir 2.11 -1.44 -0.30"], "nearest_slab_atoms_ang": ["N 0.66 2.04 -2.13", "N -2.06 0.59 -2.13", "N 3.05 -2.40 -1.85", "N 0.29 -3.87 -1.85", "Al 1.51 0.35 -1.92", "Al -1.13 -1.06 -1.93", "Al -0.76 4.69 -1.84", "Al -3.48 3.24 -1.85", "Al 1.35 -2.54 -2.78", "Al -1.01 1.88 -2.96", "N 0.46 -0.86 -2.92", "Al 1.79 3.35 -2.82", "Al -3.78 0.37 -2.82", "Al -1.38 -4.02 -2.75", "Al 4.11 -1.09 -2.75", "N -1.89 3.54 -2.85", "N -2.25 -2.33 -2.81", "N 3.18 0.57 -2.81"]}, "heaped": {"shape": "three-dimensional", "raised_atoms": 1, "distances_between_neighbours_ang": [2.39, 2.41, 2.43, 2.47, 2.5, 2.5, 2.52, 2.54, 2.7, 3.19], "each_atom's_nearest_in_the_slab_ang": ["N 2.13", "N 2.06", "Al 3.19, Al 3.28", "N 2.13", "N 2.10", "Al 3.65"], "heights_over_the_clean_slab's_highest_atom_but_H_ang": [1.73, 1.88, 2.86, 1.66, 1.67, 3.34], "largest_move_of_a_slab_atom_but_H_ang": 0.34, "bader_charge_e": -1.15, "atoms'_Hirshfeld_moments_muB": [0.5, 0.6, 0.4, 0.7, 0.4, 1.2], "moment_of_the_cell_muB": 4.0, "highest_filled_and_lowest_empty_level_on_the_mesh_from_the_vacuum_eV": [-4.92, -4.37], "binding_within_the_cluster_lifted_off_and_frozen_eV": 21.2, "binding_of_that_frozen_cluster_to_the_slab_eV": 12.02, "distance_to_its_periodic_image_ang": 6.5, "atoms_from_its_middle_ang": ["Ir 0.56 -0.92 -0.46", "Ir -1.35 1.64 -0.31", "Ir 0.89 1.28 0.67", "Ir 2.75 0.32 -0.53", "Ir -1.58 -2.07 -0.52", "Ir -1.27 -0.25 1.15"], "nearest_slab_atoms_ang": ["N -1.18 2.47 -2.18", "N -1.54 -3.44 -2.11", "N 3.96 -0.50 -2.08", "N 1.20 -1.97 -2.20", "Al -0.25 0.74 -2.26", "Al 2.37 2.23 -2.10", "Al -2.90 -0.61 -2.09", "Al 2.27 -0.63 -3.00", "Al -0.50 -2.11 -3.02", "N 1.35 1.01 -3.15", "N -1.35 -0.46 -3.17", "Al -2.82 2.19 -3.01", "N -3.84 0.96 -2.14", "Al -3.23 -3.65 -2.94", "Al 5.08 0.78 -2.91"]}}, "states_in_HSE06+D3(BJ)": {"flat": {"moment_of_the_cell_muB": 2.0, "highest_filled_and_lowest_empty_level_on_the_mesh_from_the_vacuum_eV": [-5.18, -4.23]}, "heaped": {"moment_of_the_cell_muB": 4.0, "highest_filled_and_lowest_empty_level_on_the_mesh_from_the_vacuum_eV": [-5.12, -3.82]}, "clean slab": {"band_edges_from_the_vacuum_on_a_2x2_mesh_through_Gamma_eV": [-6.3, -2.43]}, "D3's_part_of_heaped_less_flat_which_can_jump_with_coordination_eV": 0.17}, "lone_adatom": {"binding_against_the_free_atom_eV": {"r²SCAN+rVV10": 3.84, "PBEsol": 4.52, "rev-vdW-DF2": 4.04, "HSE06+D3(BJ)": 3.74}, "in_r²SCAN+rVV10": {"each_atom's_nearest_in_the_slab_ang": ["N 2.06, N 2.35"], "heights_over_the_clean_slab's_highest_atom_but_H_ang": [1.5], "largest_move_of_a_slab_atom_but_H_ang": 0.24, "bader_charge_e": -0.53, "atoms'_Hirshfeld_moments_muB": [0.8], "moment_of_the_cell_muB": 1.0, "highest_filled_and_lowest_empty_level_on_the_mesh_from_the_vacuum_eV": [-4.8, -3.4]}}, "free_atom's_unpaired_electrons": {"r²SCAN+rVV10": 3.0, "PBEsol": 3.0, "rev-vdW-DF2": 3.0, "HSE06+D3(BJ)": 3.0}, "bulk_metal_cohesive_energy_eV": {"r²SCAN+rVV10": 7.58, "PBEsol": 8.38, "rev-vdW-DF2": 7.71}, "clean_slab_in_r²SCAN+rVV10": {"band_edges_from_the_vacuum_on_a_2x2_mesh_through_Gamma_eV": [-5.83, -2.68]}, "other_runs": "Those of the lone adatom, the clean slab and the other references are in this pair's record of two atoms, and each smaller cluster's in its own.", "notes_on_the_results": {"doubts": ["With 4, 5 and 6 Ir a learned potential gave a lower structure that came too near its periodic image, such as an endless chain, so a larger cell may hold a lower and longer shape."]}, "run_times": ["relaxations with a learned potential, and not DFT, 5 runs (102 atoms): 1 to 24 s each on one shared H100.", "search for a cluster's structures on the learned potential PET-MAD-S v1.6.0 (102 atoms): 678 s on 8 vCPUs (AMD EPYC).", "search for a cluster's structures on the learned potential PET-OMat-S v1.0.0 (102 atoms): 560 s on 8 vCPUs (AMD EPYC).", "r²SCAN+rVV10 points of a first look at a cluster, in the DFT code, 9 runs (102 atoms): 100 to 206 s each on 8 vCPUs (AMD EPYC, Intel Xeon).", "r²SCAN+rVV10 points of a first look at a cluster (first steps chosen on PET-OMat-S v1.0.0, corrected to them), in the DFT code, 6 runs (102 atoms): 132 to 327 s each on 8 vCPUs (AMD EPYC, Intel Xeon).", "r²SCAN+rVV10 points of a first look at a cluster (first steps chosen on PET-MAD-S v1.6.0, corrected to them), in the DFT code, 6 runs (102 atoms): 94 to 252 s each on 8 vCPUs (AMD EPYC, Intel Xeon).", "r²SCAN+rVV10 points that relax a cluster (first steps chosen on PET-OMat-S v1.0.0, corrected to them), in the DFT code, 3 runs (102 atoms): 61 to 362 s each on 8 vCPUs (AMD EPYC, Intel Xeon).", "r²SCAN+rVV10 points that relax a cluster, in the DFT code (102 atoms): 74 s on 8 vCPUs (AMD EPYC).", "r²SCAN+rVV10 points that relax a cluster (first steps chosen on PET-MAD-S v1.6.0, corrected to them), in the DFT code (102 atoms): 142 s on 8 vCPUs (Intel Xeon).", "r²SCAN+rVV10 points that relax a cluster, with the search for lower states (first steps chosen on PET-OMat-S v1.0.0, corrected to them), in the DFT code, 2 runs (102 atoms): 258 to 862 s each on 16 vCPUs (AMD EPYC, Intel Xeon).", "r²SCAN+rVV10 points that relax a cluster, with the search for lower states, in the DFT code (102 atoms): 635 s on 16 vCPUs (AMD EPYC).", "PBEsol points that relax a cluster, with the search for lower states (first steps chosen on PET-OMat-S v1.0.0, corrected to them), in the DFT code (102 atoms): 174 s on 16 vCPUs (AMD EPYC).", "rev-vdW-DF2 points that relax a cluster, with the search for lower states (first steps chosen on PET-OMat-S v1.0.0, corrected to them), in the DFT code (102 atoms): 167 s on 16 vCPUs (AMD EPYC).", "HSE06+D3(BJ) single point of a cluster on its slab, with the search for lower states, in the DFT code, 2 runs (102 atoms): 126 to 127 s each on one H200.", "r²SCAN+rVV10 single points of a cluster lifted off its slab, with the search for lower states, in the DFT code, 2 runs (6 atoms): 1,097 to 2,158 s each on 8 vCPUs (Intel Xeon).", "PBEsol points that relax a cluster, with the search for lower states, in the DFT code (102 atoms): 410 s on 16 vCPUs (Intel Xeon).", "rev-vdW-DF2 points that relax a cluster, with the search for lower states, in the DFT code (102 atoms): 213 s on 16 vCPUs (AMD EPYC)."]}